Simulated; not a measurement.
{"formula": "LiRh3Si2", "space_group": "P-3m1", "property": "orbital make-up of the electronic states", "method": {"name": "r²SCAN, with Löwdin's projections of the states", "program": "our DFT code", "known_error": "In our tests on 61 crystals, our DFT code and VASP agreed within 0.05 eV on a centre and 1 point on a share nine times in ten, but another choice of orbitals often changes a share by 10 to 60% of itself, and typically moves a centre by 0.1 eV, or by 0.3 for an early metal's d and 0.7 for a metal's p."}, "notes": ["Our DFT code projects the states on free atoms' orbitals, made orthogonal by Löwdin's method, and our own script averages over energy, so counts and shares are approximate.", "A shell's centre is the mean energy of the middle 80% of its filled states, over all its element's atoms, and its marks are the means around their 10% and 90% points. Its count includes its share of the bonds, so a formally empty shell has one too.", "Energies are from the Fermi level, and states are counted down to −12 eV, or −17 for Si 3p. A shell may have gaps between its marks, so its centre is a mean and needn't be a level. Weight in a distant band can pull a mark far out, and the centre too.", "Densities of states are of both spins, and are converged to about 5%, except beside narrow peaks and in dips. Those at the Fermi level are averaged over about 0.1 eV, so beside a steep edge they take in its tail.", "The rest of the states lies in shells that aren't named, such as most elements' outer s, or in no orbital, as between the atoms. Most metals' empty p shells aren't projected on, so their neighbours' counts and shares take in part of that weight."], "structure": {"cell": {"a": 4.08, "c": 5.065}, "sites": [["Li", "1a", 0, 0, 0], ["Rh", "1b", 0, 0, 0.5], ["Rh", "2d", "1/3", "2/3", 0.1831], ["Si", "2d", "1/3", "2/3", 0.6933]], "relaxed_in": "r²SCAN", "starting_structure": "a guess, made by putting other elements into another crystal's structure, and relaxing or resizing it with learned potentials"}, "values": {"filled_shells": {"Rh 4d": {"electrons_per_atom": 8.5, "centre_eV": -3.79, "lower_mark_eV": -6.4, "upper_mark_eV": -1.9}, "Si 3p": {"electrons_per_atom": 2.7, "centre_eV": -5.34, "lower_mark_eV": -7.8, "upper_mark_eV": -2.2}}, "states_at_the_fermi_level_per_eV_per_atom": 0.25, "mean_states_per_eV_per_atom_in_ranges_from_the_fermi_level": {"−1.5 to 0 eV": 0.19, "−0.3 to 0 eV": 0.19, "0 to 0.3 eV": 0.43, "0 to 1.5 eV": 0.46}, "shares_at_the_fermi_level_percent": {"Rh 4d": 67, "Si 3p": 23, "the rest": 10}, "states_at_the_fermi_level_per_eV_per_atom_of_its_element": {"Rh 4d": 0.33, "Si 3p": 0.17}}, "ground_state": {"method": "r²SCAN", "program": "our DFT code", "energy_above_hull_meV_per_atom": 0, "magnetic_order": "none"}, "notes_on_the_results": {"notes": ["Within 1.5 eV of the Fermi level the density of states, per eV and atom and averaged over about 0.1 eV, is highest (0.74) at +0.35 eV. It stays above half of that from +0.12 to +1.08 eV. Within 1.5 eV of the Fermi level it is lowest (0.14) at −0.50 eV."]}, "run_times": {"this_property": ["Our DFT code, r²SCAN single point with density of states (6 atoms, 700 k-points, 4,693-point k-mesh for the density of states): 9 s on 16 vCPUs (Intel Xeon)."]}}